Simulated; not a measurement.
{"property": "cleavage with guests", "host": "Ir", "host_structure": "fcc", "plane": "(1 1 1)", "guest": "C between sites", "coverage": "3.91 per nm², which is 1 in 4 of the plane's own cells", "series": ["The cleavage of fcc Ir on (1 1 1), with guests between sites, 1 in 4 cells", "The cleavage of fcc Ir on (1 1 1), with C between sites"], "definition": "The guests lie in an ordered sheet at the cut. The work of separation is the energy to part the crystal at a cut, per unit area, and so is the sum of the two new faces' energies. The rigid one moves the two sides apart with no atom relaxed, and the traction is its slope with the opening. The relaxed work's change for each guest is the guest's energy on the new face less that in the crystal, which is the segregation energy in Rice and Wang's theory of embrittlement. A negative one weakens the crystal. The number of guests is fixed, as in a fast fracture, and every cell is neutral. The relaxed work takes them from their lowest form in the crystal to their lowest on a face, and the rigid one parts the crystal as it has relaxed around them. The rigid values are those of one cut. The cut one layer further along, or one that leaves the guests on the other half, can be weaker. Other defects of the same atoms in the crystal, such as a guest on a host atom's site, with that atom pushed out, weren't searched, and may be lower. The z axis is the plane's normal, so a slab's upper face is (1 1 1).", "method": "r²SCAN in VASP 6.6.1 (a patched build), on 28 sites that are 15.5 Å thick, in a cell of 5.44 × 5.44 Å at 60°, with about 12.5 Å of vacuum once they're apart. The learned potential PET-MAD ranked the plane's cuts, of which r²SCAN's lowest was taken, and searched the clean faces for a reconstruction in this cell. It then relaxed the guest from a grid over the faces and from just under them, and from the crystal's empty spheres near the cut, in 143 relaxations. r²SCAN relaxed the lowest forms, and every value and structure here is DFT's. In the crystal the plane's lattice and the cell's lean were held, and its height relaxed on the coarser mesh, so the traction at no opening isn't quite zero. Moments were tried with the guest in the crystal and on a face. In the guest's relaxations, the host's own atoms were given moments only on a face whose clean form has some. Proposed forms in which a layer peels off, or a whole dense plane of a clean face slides onto other sites, were left out, since in a metastable crystal they begin another phase. The slab's middle, with 4 of its atoms, was held as in the crystal. The rest was relaxed on 25 k-points, and the energy is on 75 k-points, with Methfessel–Paxton smearing of 0.16 eV and, where its faces differ, a dipole correction. A relaxation had that only if the slab has a gap and its two vacuum levels differ by over 1 eV. The closed cell has the same points in the plane, and its cut was opened by lengthening its third vector, with fewer points along that as it opens, which can move the curve's tail by up to 3% of the work. All values are from plane waves to 600 eV and the PAW datasets Ir_sv_GW and C_GW_new. Stresses were corrected for the basis's Pulay stress. Moments, parallel on each face, were tried on any d elements among the atoms that lose bonds. A magnetic state is given if it's over 4 meV lower, so where moments are just setting in, a traction can be too high by a few per cent of the peak. PBEsol, RPBE and r²SCAN+rVV10 repeated the key energies, and the traction at r²SCAN's peak, as single points on its structures, strained to their own lattices, but for r²SCAN+rVV10, which is on r²SCAN's. The other functionals had the starting moments of r²SCAN's magnetic states, and tried no others. Bader's charges are from critic2. Neighbours are listed out to 3.32 Å, or to 1.22 times the nearest one's distance if that is more, and gaps are those on the k-mesh. There is no spin–orbit coupling, zero-point motion or temperature.", "known_errors": "Values of this sort haven't been checked against measurements. In a few tests, a finer k-mesh, a thicker slab or single points in a second code, our DFT code, moved a guest's change in the relaxed work by about 0.01 eV, or under 1% of its cell's work. A harder search of 9 random cases moved none by over 0.01 eV. Those forms are included, but a face, or a guest on a site, may have a lower one too. The changes in the rigid work and the traction depend far more on the guest's form, and on how it lies to the cut: with N in AlN, two equally low forms give the first as 0.0 and −1.0 eV. ", "change_in_the_relaxed_work_eV_per_guest": {"r2SCAN": -2.22, "PBEsol": -1.99, "RPBE": -1.99, "r2SCAN+rVV10": -2.22}, "agreement_on_that_change": "The methods agree on the sign. They span 0.23 eV, or 11% of their mean size.", "change_in_the_relaxed_work_percent": {"r2SCAN": -27.5, "PBEsol": -23.6, "RPBE": -29.4, "r2SCAN+rVV10": -23.6}, "change_in_the_rigid_work_eV_per_guest": {"r2SCAN": -1.75, "PBEsol": -1.56, "RPBE": -1.54, "r2SCAN+rVV10": -1.76}, "change_in_the_peak_traction_percent": {"r2SCAN": -15.6, "PBEsol": -12.0, "RPBE": -12.6, "r2SCAN+rVV10": -14.9}, "agreement_on_the_traction's_change": "The methods agree on the sign. They span 3.6 percentage points, or 26% of their mean size.", "relaxed_work_of_separation_J_per_m2": {"with_guests": {"r2SCAN": 3.65, "PBEsol": 4.07, "RPBE": 2.93, "r2SCAN+rVV10": 4.51}, "clean": {"r2SCAN": 5.04, "PBEsol": 5.33, "RPBE": 4.15, "r2SCAN+rVV10": 5.9}}, "peak_traction_GPa": {"with_guests": {"r2SCAN": 35.8, "PBEsol": 39.4, "RPBE": 32.6, "r2SCAN+rVV10": 38.4}, "clean": {"r2SCAN": 42.5, "PBEsol": 44.7, "RPBE": 37.3, "r2SCAN+rVV10": 45.1}}, "cut": {"bonds_broken_in_the_cell": "12 Ir–Ir of 2.72 Å", "outermost_atoms": "4 Ir on both faces", "gap_between_its_atomic_planes_ang": 2.22}, "perfect_crystal_r2SCAN": {"space_group": "Fm-3m (225)", "conventional_cell_to_which_the_indices_refer": {"a_ang": 3.843}, "atoms": [{"element": "Ir", "neighbours_ang": "12 Ir at 2.718", "bader_charge_e": 0.0}]}, "guest_in_the_crystal_r2SCAN": {"distance_from_the_cut's_middle_ang": 0.0, "neighbours_ang": "6 Ir at 2.039", "bader_charge_e": -0.65, "expansion_along_the_normal_on_the_coarser_mesh_ang": 0.23, "that_on_the_finer_mesh_estimated_from_its_remaining_stress_ang": 0.21, "starts_on_the_coarser_mesh": [{"start": "one of the search's", "ended": "as the one given"}, {"start": "one of the search's", "energy_eV": 0.39, "distance_from_the_cut's_middle_ang": 0.26, "neighbours_ang": "1 Ir at 1.854, 3 Ir at 1.921, 6 Ir at 3.097, 3 Ir at 3.239"}, {"start": "a shake of the best", "energy_eV": 0.0}], "structure": {"cell_ang": [[5.435, 0.0, 0.0], [2.718, 4.707, 0.0], [-2.718, -1.569, 15.764]], "atoms_ang": ["Ir 1.416 0.765 1.227", "Ir 2.728 1.587 3.432", "Ir 4.085 2.361 5.647", "Ir 5.446 3.145 7.875", "Ir 6.806 3.929 10.102", "Ir 8.164 4.703 12.317", "Ir 9.476 5.526 14.522", "Ir 2.728 3.145 1.144", "Ir 4.078 3.924 3.432", "Ir 5.446 4.714 5.653", "Ir 6.805 5.499 7.875", "Ir 8.164 6.283 10.096", "Ir 9.532 7.073 12.317", "Ir 10.881 7.852 14.605", "Ir 4.041 0.765 1.227", "Ir 5.446 1.576 3.463", "Ir 6.806 2.361 5.647", "Ir 8.164 3.145 7.875", "Ir 9.521 3.929 10.102", "Ir 10.881 4.714 12.287", "Ir 12.287 5.526 14.522", "Ir 5.446 3.199 1.227", "Ir 6.814 3.924 3.432", "Ir 8.164 4.713 5.647", "Ir 9.522 5.499 7.875", "Ir 10.881 6.285 10.102", "Ir 12.231 7.073 12.317", "Ir 13.599 7.799 14.522", "C 5.446 1.576 -0.007"]}}, "guest_on_a_face_r2SCAN": {"face": "upper", "height_over_the_host's_outermost_atom_ang": 1.07, "neighbours_ang": "3 Ir at 1.938", "bader_charge_e": -0.43, "work_function_eV": {"upper_face": 5.79, "lower_face": 5.52}, "starts_on_the_coarser_mesh": [{"start": "one of the search's", "ended": "as the one given"}, {"start": "one of the search's", "energy_eV": 0.3, "face": "upper", "height_over_the_host's_outermost_atom_ang": 1.05, "neighbours_ang": "3 Ir at 1.936"}, {"start": "a shake of the best", "energy_eV": 0.0}], "structure": {"cell_ang": [[5.435, 0.0, 0.0], [2.718, 4.707, 0.0], [0.0, 0.0, 25.8]], "atoms_ang": ["Ir 1.360 0.783 6.305", "Ir 2.719 1.568 8.468", "Ir 4.077 2.355 10.678", "Ir 5.436 3.138 12.907", "Ir 6.795 3.918 15.127", "Ir 8.150 4.709 17.350", "Ir 9.513 5.446 19.601", "Ir 2.719 3.138 6.305", "Ir 4.077 3.923 8.469", "Ir 5.435 4.707 10.678", "Ir 6.795 5.492 12.907", "Ir 8.158 6.279 15.127", "Ir 9.513 7.061 17.304", "Ir 10.911 7.868 19.601", "Ir 4.077 0.784 6.304", "Ir 5.435 1.568 8.468", "Ir 6.795 2.353 10.671", "Ir 8.154 3.138 12.907", "Ir 9.513 3.923 15.153", "Ir 10.876 4.709 17.350", "Ir 12.230 5.492 19.492", "Ir 5.435 3.138 6.305", "Ir 6.795 3.924 8.468", "Ir 8.155 4.707 10.678", "Ir 9.513 5.492 12.907", "Ir 10.868 6.279 15.127", "Ir 12.230 7.056 17.350", "Ir 13.550 7.868 19.601", "C 1.360 2.353 20.673"]}}, "clean_slab_r2SCAN": {"work_function_eV": 5.52, "largest_move_from_the_crystal's_sites_ang": 0.06}, "rigid_opening_with_guests_r2SCAN": {"columns": ["opening_ang", "energy_J_per_m2", "traction_GPa"], "rows": ["0 | 0.0 | 1.37", "0.25 | 0.484 | 31.3", "0.45 | 1.178 | 35.8", "0.65 | 1.866 | 32.1", "0.9 | 2.564 | 23.5", "1.4 | 3.363 | 10.2", "2.2 | 3.821 | 2.93", "apart | 4.023 | –"]}, "rigid_opening_clean_r2SCAN": {"columns": ["opening_ang", "energy_J_per_m2", "traction_GPa"], "rows": ["0 | 0.0 | 0.13", "0.25 | 0.559 | 36.9", "0.45 | 1.374 | 42.5", "0.65 | 2.193 | 38.8", "0.9 | 3.059 | 30.3", "1.4 | 4.162 | 15.0", "2.2 | 4.844 | 4.21", "apart | 5.117 | –"]}, "run_times": ["r²SCAN relaxation of the crystal, in VASP (1 atoms): 229 s on 16 vCPUs (AMD EPYC).", "a search of cuts and their faces on the learned potential PET-MAD (7 atoms): 72 s on 16 vCPUs (Intel Xeon).", "r²SCAN relaxation of a slab, in VASP (7 atoms): 129 s on 16 vCPUs (AMD EPYC).", "r²SCAN trial of moments, in VASP (7 atoms): 237 s on 16 vCPUs (Intel Xeon).", "r²SCAN relaxation of a slab, from a shake, in VASP (7 atoms): 463 s on 16 vCPUs (Intel Xeon).", "a search of faces in a wider cell on the learned potential PET-MAD (28 atoms): 228 s on 16 vCPUs (AMD EPYC).", "r²SCAN relaxation of a slab, in VASP, 3 runs (28 to 29 atoms): 318 to 931 s each on 32 vCPUs (AMD EPYC).", "r²SCAN trial of moments, in VASP, 3 runs (28 to 29 atoms): 717 to 813 s each on 32 vCPUs (AMD EPYC).", "r²SCAN relaxation of a slab, from a shake, in VASP, 2 runs (28 to 29 atoms): 2,228 to 2,831 s each on 32 vCPUs (AMD EPYC).", "a search of a guest's sites on the learned potential PET-MAD (28 atoms): 81 s on 16 vCPUs (AMD EPYC).", "r²SCAN single point of the closed cell, in VASP, 3 runs (28 to 29 atoms): 291 to 926 s each on 32 vCPUs (AMD EPYC, Intel Xeon).", "r²SCAN single point of a slab, in VASP, 5 runs (28 to 29 atoms): 867 to 5,822 s each on 32 vCPUs (AMD EPYC, Intel Xeon).", "r²SCAN single point of a partly opened cut, in VASP, 12 runs (28 to 29 atoms): 610 to 1,535 s each on 32 vCPUs (AMD EPYC, Intel Xeon).", "PBEsol relaxation of the crystal, in VASP (1 atoms): 30 s on 16 vCPUs (AMD EPYC).", "PBEsol single point of the closed cell, in VASP, 2 runs (28 to 29 atoms): 295 to 378 s each on 32 vCPUs (AMD EPYC).", "PBEsol single point of a slab, in VASP, 4 runs (28 to 29 atoms): 320 to 659 s each on 32 vCPUs (AMD EPYC, Intel Xeon).", "PBEsol single point of a partly opened cut, in VASP, 2 runs (28 to 29 atoms): 283 to 621 s each on 32 vCPUs (AMD EPYC, Intel Xeon).", "RPBE relaxation of the crystal, in VASP (1 atoms): 33 s on 16 vCPUs (AMD EPYC).", "RPBE single point of the closed cell, in VASP, 2 runs (28 to 29 atoms): 279 to 332 s each on 32 vCPUs (AMD EPYC, Intel Xeon).", "RPBE single point of a slab, in VASP, 4 runs (28 to 29 atoms): 313 to 919 s each on 32 vCPUs (AMD EPYC, Intel Xeon).", "RPBE single point of a partly opened cut, in VASP, 2 runs (28 to 29 atoms): 412 to 581 s each on 32 vCPUs (AMD EPYC).", "r²SCAN+rVV10 single point of the closed cell, in VASP, 2 runs (28 to 29 atoms): 389 to 825 s each on 32 vCPUs (AMD EPYC, Intel Xeon).", "r²SCAN+rVV10 single point of a slab, in VASP, 4 runs (28 to 29 atoms): 949 to 1,313 s each on 32 vCPUs (AMD EPYC, Intel Xeon).", "r²SCAN+rVV10 single point of a partly opened cut, in VASP, 2 runs (28 to 29 atoms): 773 to 936 s each on 32 vCPUs (AMD EPYC, Intel Xeon).", "a search of a guest's sites under the faces on the learned potential PET-MAD (28 atoms): 39 s on 16 vCPUs (AMD EPYC).", "a search of a guest's sites in the crystal on the learned potential PET-MAD (28 atoms): 88 s on 16 vCPUs (Intel Xeon).", "r²SCAN relaxation of the crystal with its guest, in VASP, 2 runs (29 atoms): 723 to 1,039 s each on 32 vCPUs (AMD EPYC, Intel Xeon).", "r²SCAN relaxation of the crystal with its guest, from a shake, in VASP (29 atoms): 2,479 s on 32 vCPUs (Intel Xeon)."]}